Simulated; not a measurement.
{"material": "amorphous As₅₀Te₅₀", "family": "chalcogenide glasses", "design": {"Ge": 0, "As": 50, "Sb": 0, "Si": 0, "Ga": 0, "chalcogens": {"Te": 100}}, "nominal_atomic_percent": {"As": 50, "Te": 50.0}, "method": "One small cell of this glass, which a learned potential quenched from the melt. r²SCAN-D3 in the DFT code relaxed the atoms without spin, in a cell whose volume the potential had set, and HSE06 was run on the result. A gap lies between a cell's highest filled and lowest empty levels at Γ. The gap without tail states leaves about four orbitals per hundred atoms out of each band. The formation energy is from the elements' crystals, with no correction. The quench is many orders of magnitude faster than any real melt's, and the glass has no hydrogen or pores, so a deposited film may be denser or lighter. This composition may crystallise or unmix when it is really melted. In tests r²SCAN-D3 lowered the potential's resting cells by 20 to 75 meV/atom, so the potential's structures are approximate.", "check_against_measurements": "None of these values has been checked against measurements.", "atoms_in_the_cell": {"As": 40, "Te": 40}, "shows_crystalline_order": false, "formation_energy_ev_per_atom": 0.108, "r2scan_gap_ev": 0.626, "r2scan_gap_without_tail_states_ev": 1.082, "hse06_gap_ev": 0.94, "hse06_gap_without_tail_states_ev": 1.418, "relaxation": {"converged": true, "steps": 33, "energy_change_ev": -3.426, "largest_force_left_ev_per_angstrom": 0.044}, "structure_from_the_learned_potential": {"cubic_cell_side_angstrom": 13.614, "positions_angstrom": {"As": [[5.096, 2.304, 6.883], [1.448, 1.195, 7.619], [8.279, 13.113, 7.586], [11.57, 5.963, 8.336], [5.256, 7.913, 10.487], [10.479, 8.902, 10.796], [11.922, 13.027, 7.999], [6.14, 13.179, 4.047], [7.626, 13.322, 2.077], [8.162, 4.952, 1.539], [4.754, 11.446, 0.532], [4.866, 11.674, 10.772], [9.114, 3.37, 10.587], [0.728, 7.73, 6.63], [3.347, 11.632, 2.562], [13.344, 11.357, 9.233], [13.042, 9.744, 3.304], [13.102, 9.769, 5.835], [3.146, 8.934, 13.057], [3.457, 9.627, 10.662], [11.785, 9.471, 8.743], [9.717, 5.17, 4.936], [4.719, 8.62, 4.248], [9.767, 12.992, 3.272], [8.075, 5.834, 12.785], [4.663, 12.379, 8.368], [1.566, 12.349, 0.986], [2.573, 0.708, 13.405], [4.966, 0.297, 0.34], [1.376, 4.529, 1.286], [7.107, 3.629, 12.064], [9.699, 6.755, 9.82], [13.374, 7.597, 8.946], [5.781, 0.949, 8.863], [7.189, 5.556, 4.904], [4.33, 6.983, 6.06], [6.597, 11.325, 7.182], [13.357, 0.152, 6.118], [4.201, 0.439, 2.727], [10.321, 5.307, 11.731]], "Te": [[13.205, 3.198, 13.475], [1.698, 6.831, 12.153], [6.929, 7.58, 3.238], [6.833, 7.105, 7.097], [3.342, 0.635, 5.813], [5.146, 3.386, 2.631], [5.688, 7.852, 13.061], [11.235, 2.193, 6.065], [0.451, 10.312, 13.112], [10.315, 1.962, 3.475], [9.923, 9.039, 0.482], [12.105, 7.793, 12.664], [10.431, 9.356, 3.214], [0.167, 7.269, 2.878], [8.529, 2.58, 0.43], [2.981, 7.589, 2.515], [10.666, 7.273, 6.19], [12.565, 2.047, 9.528], [7.053, 1.778, 5.18], [7.546, 9.916, 9.217], [12.442, 12.092, 11.622], [8.738, 12.306, 10.081], [10.55, 5.58, 2.443], [3.844, 3.962, 0.321], [3.682, 5.784, 10.38], [2.449, 4.513, 5.122], [3.01, 8.794, 7.427], [0.962, 2.949, 3.352], [10.572, 1.275, 11.295], [10.223, 11.682, 6.432], [8.729, 3.562, 7.94], [2.61, 13.192, 10.993], [1.403, 11.556, 5.918], [1.043, 3.819, 7.402], [6.29, 4.792, 8.799], [0.288, 4.153, 10.978], [11.068, 12.83, 0.968], [13.339, 13.506, 2.422], [7.122, 10.82, 1.5], [3.855, 2.066, 10.255]]}}, "structure_relaxed_by_dft": {"cubic_cell_side_angstrom": 13.614, "positions_angstrom": {"As": [[4.992, 2.205, 6.549], [1.397, 0.974, 7.444], [8.308, 13.19, 7.918], [11.97, 5.772, 8.711], [4.872, 8.149, 9.741], [10.624, 8.658, 11.0], [11.815, 12.964, 8.119], [5.95, 12.98, 3.737], [7.595, 12.99, 1.894], [8.359, 4.974, 1.823], [4.469, 11.452, 0.168], [4.506, 11.733, 10.566], [8.972, 3.331, 11.192], [0.597, 7.586, 6.504], [3.116, 11.811, 2.25], [13.174, 11.245, 9.359], [13.229, 9.849, 3.468], [13.087, 9.74, 5.943], [3.2, 8.945, 12.691], [3.041, 9.726, 10.31], [11.665, 9.325, 8.859], [10.104, 4.674, 5.101], [5.136, 8.978, 4.775], [9.507, 12.259, 3.308], [8.22, 5.992, 13.151], [4.474, 12.354, 8.15], [1.398, 12.898, 0.849], [2.718, 0.94, 13.061], [5.026, 0.258, 0.03], [1.083, 4.772, 1.112], [6.876, 3.968, 12.414], [9.931, 6.519, 9.964], [13.517, 7.7, 8.947], [5.692, 0.838, 8.503], [7.318, 5.976, 4.84], [5.164, 6.872, 6.017], [6.668, 11.305, 7.427], [13.229, 13.454, 6.14], [4.173, 0.475, 2.374], [10.351, 5.225, 12.025]], "Te": [[13.196, 2.902, 13.512], [1.923, 6.577, 12.012], [7.258, 8.023, 3.158], [7.535, 7.274, 7.098], [3.038, 0.886, 5.399], [4.901, 3.885, 2.915], [5.562, 7.83, 12.29], [11.727, 2.413, 5.769], [0.575, 10.702, 13.182], [10.17, 1.295, 3.416], [10.169, 8.872, 0.747], [12.354, 7.846, 12.858], [10.853, 8.582, 3.445], [1.137, 7.786, 3.004], [7.817, 2.565, 0.871], [3.949, 8.204, 2.564], [11.14, 6.789, 6.294], [12.189, 2.107, 9.649], [7.023, 1.435, 4.997], [7.292, 10.129, 9.669], [12.132, 11.854, 11.693], [8.667, 12.512, 10.522], [10.911, 4.753, 2.577], [3.707, 4.804, 0.555], [3.144, 6.107, 9.563], [2.953, 4.924, 4.573], [3.047, 8.831, 6.85], [0.876, 3.511, 3.382], [10.457, 1.271, 11.837], [10.079, 11.608, 6.731], [8.516, 3.287, 8.616], [2.379, 13.398, 10.751], [1.488, 11.373, 6.285], [0.35, 3.401, 7.411], [6.048, 4.512, 9.199], [13.529, 4.211, 10.981], [11.217, 11.958, 1.336], [12.743, 0.602, 2.256], [6.848, 10.667, 0.91], [4.266, 2.378, 10.082]]}}, "run_times": ["a learned potential's quench at 0.5 K/ps in LAMMPS, 4 melts to a run, 4 runs (400 atoms): 4,747 to 6,310 s each on 4 vCPUs (AMD EPYC).", "a learned potential's quench of 6 small cells in LAMMPS (80 atoms): 251 s on 4 vCPUs (AMD EPYC).", "r²SCAN-D3 relaxation, 6 runs (80 atoms): 173 to 575 s each on 16 vCPUs (AMD EPYC, Intel Xeon).", "r²SCAN-D3 single point, 6 runs (80 atoms): 10 to 38 s each on 16 vCPUs (AMD EPYC, Intel Xeon).", "HSE06 single point, 6 runs (80 atoms): 27 to 100 s each on 16 vCPUs (AMD EPYC, Intel Xeon)."]}